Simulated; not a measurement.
{"series": "Thermal ALD from Ni(iPr-amd)2 and Al(CH3)2Cl and then H2", "what_changes": "the film or its face", "about": "These values are gathered from the members' own records, and the series may have further members that aren't given here. A pair of members is compared in the methods that have both. The methods disagree on it if two put it in opposite orders, each by more than any stated margin, and it's otherwise too close to tell if one is within that margin. Signs are counted likewise. A percentage is null where the mean size is within the margin. Agreement between methods doesn't show that they're right.", "quantities": [{"quantity": "the lowest temperature at which one dose of the precursor by itself leaves a C atom a nm² in broken ligands, in K", "methods_and_checks": ["Our own mean-field simulations of thermal ALD on one face of the film, every 25 °C from 50 to 650 °C, with rate constants from plane-wave DFT: rev-vdW-DF2's structures and vibrations, and each functional's single points. Doses are 10 Pa of the precursor for 2 s and 100 Pa of each co-reactant for 10 s. optB88-vdW is close kin to rev-vdW-DF2, and RPBE has no dispersion, which can give a molecule a false barrier to landing. The model has only the film's own surface and buries free carbon only where a quantity says so, so it can miss the decomposition that ends a real window. It assumes that by-products never return, so that an uphill cycle can run, that a dose of Si or B limits itself, and that just one layer of a compound film can react in a cycle, and mixes freely. It also assumes that H and a co-reactant's own species don't crowd the precursor's, though in DFT's layers they do. Many windows rest on that, so a note gives rev-vdW-DF2's value with shared crowding where it differs. Each cycle has its own list of steps, whose choice can change a carbon-bearing precursor's growth hundreds of times, and decide whether there is any. A full layer can jam, since a step's products need their whole size in it, which can give a false lack of growth. Growth can be very sensitive to those sizes: making one residue 7% smaller cut one cycle's a hundredfold, and giving fragments that differ only in H their own sizes, in place of one, moved some onsets by over 200 K, in several functionals alike. Growth counts as the film's where it's near its composition, the precursor doesn't go on depositing with its residues, and no one foreign solid stays favoured, with over one atom a nm² of its foreign elements on the face, through all the doses (in unlimited growth, the precursor's) of the last cycle, or of most of the last ones where they swing. One usually is after some dose, so a real film may be impure. Growth doesn't count as self-limited where a longer dose of the precursor, or of a co-reactant with Al or Zn, was found to raise the deposit steeply, to several layers. All four functionals put every checked deposition from a halide, a carbonyl or RuO4 too far uphill, by about half of its enthalpy's mean size, so a lack of growth, or etching, may be false even where they agree. This model missed our pass mark against published processes (70% of each outcome right, and temperatures within 50 K, better than guessing their median and 75% in order). So did an earlier version, whose cases guided its changes. It ran at its own doses, on flat faces, and is fitted to no case, but wasn't built blind to any. Growth counted, self-limited or not, at any temperature that the paper tried, unless one foreign solid stayed favoured. The figures are rev-vdW-DF2's. Its new cases are too few for a pass. Of 6 processes that grew the metal, it grew it in 3, but all of those are just old cases with one more dose. In 6 that grew an oxide or a nitride, it grew no metal, but nothing else either. For 7 precursors, its temperatures of decomposition were a mean 219 K from the published ones (42% of the absolute temperature; +162 K with its sign), or 120 K (23%; +40 K) if their carbon can become graphite, against 85 K for guessing their median. Many of the published ones are only upper bounds, and one is disputed. On the old cases, which are no test of the changes, it grew the metal in 19 of the 24 that did (RPBE in 4, and rev-vdW-DF2 in 2 if every adsorbate crowds every other), and wrongly in 3 of the 11 that didn't. It was off by 78 K (16%; +58 K) in 18 lowest reported temperatures of growth, against 47 K for guessing, and by 267 K (50%; +255 K) in 8 of decomposition, or 126 K (24%; +37 K) with graphite, against 86 K. Temperatures outside 50 to 650 °C count as those ends, and without graphite 9 of the 15 precursors didn't decompose below 650 °C. Most of the processes that grew the metal burn the ligands of Ru, Rh or Ir, and none confirms the model's growth from a chloride, or of a silicide or an aluminide. The model also missed our pass mark on published processes for Co, Cu, Ni, Pt, W and four nitrides, with no silicide or aluminide among them. They were listed beforehand, but the model was then changed after runs on closely related cycles, and a few weren't calculated. In rev-vdW-DF2 it grew the metal in 13 of 15 that did (7 if every adsorbate crowds every other, and 4 in RPBE), though two of those were only a Cu precursor's own decomposition. The count stayed at 13 until more of nitrogen's steps were added, which made it 14, but that came after these results had been seen, so the gain is no test. It grew the metal in just 2 of 12 more that had been set aside as poorer tests. It grew a conducting nitride in 2 of 10 that did, and only from 450 °C. Of 28 that gave an oxide, another nitride or nothing, it wrongly grew the conductor in 11 (4 with that crowding), and nothing in 14. With O₂ or O₃ as the only co-reactant, all 12 processes of Co, Cu, Ni and W really gave oxides, but it gave the metal in 7. It was off by a mean 122 K (23% of the absolute temperature; +89 K with its sign) in 11 lowest reported temperatures of growth, most of all on the nitrides, against 79 K for guessing their median. In 11 temperatures of decomposition, many only bounds and none on Cu or Ni, it was off by 264 K (51%; +264 K), or 135 K (26%; +84 K) with graphite, against 66 K. Those figures count as 650 °C the 2 that didn't grow below that, and the 7 that didn't decompose (1 with graphite)."], "members": [{"member": "NiAl(100)", "note": "None up to 923 K in RPBE. Perhaps lower in rev-vdW-DF2, r²SCAN+rVV10 and optB88-vdW. The precursor's carbon has no sink in the model's main runs, so any that stays shuts the face, and limits the growth by assumption. A lack of deposition by the precursor alone, or a window's upper end, is therefore no sign that it's stable. In the other limit, if its carbon can also become graphite with no barrier, which may be too easy, the precursor alone still stops up to 650 °C in rev-vdW-DF2. Other residues, or fragments that don't reach bare C, can still shut the face, so that is no sign of stability either. In rev-vdW-DF2 the equations couldn't be integrated at some temperatures up to 400 °C, which count as giving no growth.", "rev-vdW-DF2": 323.0, "r²SCAN+rVV10": 323.0, "optB88-vdW": 323.0}, {"member": "NiAl(110)", "note": "None up to 923 K in RPBE. Perhaps lower in rev-vdW-DF2, r²SCAN+rVV10 and optB88-vdW. As the precursor lands, a ligand already lets go of much of its hold on the metal, so its binding includes that, and its first barriers aren't those of the whole molecule. Whether a search finds such a form is partly chance, and can make similar precursors' binding differ by over 2 eV. The precursor's carbon has no sink in the model's main runs, so any that stays shuts the face, and limits the growth by assumption. A lack of deposition by the precursor alone, or a window's upper end, is therefore no sign that it's stable. In the other limit, if its carbon can also become graphite with no barrier, which may be too easy, the precursor alone first goes on depositing at 450 °C in rev-vdW-DF2. Only bare C atoms and chains become graphite, so any other fragments can jam the face, and delay that by over 100 K.", "rev-vdW-DF2": 323.0, "r²SCAN+rVV10": 323.0, "optB88-vdW": 323.0}, {"member": "Ni₂Al₃(10-11)", "note": "Perhaps lower in optB88-vdW and RPBE. With shared crowding, 323 K. As the precursor lands, a ligand already lets go of much of its hold on the metal, so its binding includes that, and its first barriers aren't those of the whole molecule. Whether a search finds such a form is partly chance, and can make similar precursors' binding differ by over 2 eV. The precursor's carbon has no sink in the model's main runs, so any that stays shuts the face, and limits the growth by assumption. A lack of deposition by the precursor alone, or a window's upper end, is therefore no sign that it's stable. In the other limit, if its carbon can also become graphite with no barrier, which may be too easy, the precursor alone still stops up to 650 °C in rev-vdW-DF2. Other residues, or fragments that don't reach bare C, can still shut the face, so that is no sign of stability either. In RPBE the equations couldn't be integrated at some temperatures up to 400 °C, which count as giving no growth. Near or below the simulated amounts of N*, DFT's layers rebuild the face or react, so their saturation is unsure, and a real face may go on reacting.", "rev-vdW-DF2": 348.0, "r²SCAN+rVV10": 398.0, "optB88-vdW": 323.0, "RPBE": 323.0}], "agreement": {"margin": 25.0, "all methods but RPBE": {"on_each_member's_sign": {"agree": 3, "disagree": 0}, "on_each_pair's_order": {"agree": 0, "disagree": 0, "too_close_to_tell": 3}}, "all methods": {"on_each_member's_sign": {"agree": 3, "disagree": 0}, "on_each_pair's_order": {"agree": 0, "disagree": 0, "too_close_to_tell": 3}}, "r²SCAN+rVV10 against rev-vdW-DF2": {"on_each_member's_sign": {"agree": 3, "disagree": 0}, "on_each_pair's_order": {"agree": 0, "disagree": 0, "too_close_to_tell": 3}, "mean_difference": 16.7, "mean_absolute_difference_as_percent_of_the_mean_size": 5.0, "mean_absolute_difference_in_changes_between_members_as_percent_of_their_mean_size": null}, "optB88-vdW against rev-vdW-DF2": {"on_each_member's_sign": {"agree": 3, "disagree": 0}, "on_each_pair's_order": {"agree": 0, "disagree": 0, "too_close_to_tell": 3}, "mean_difference": -8.33, "mean_absolute_difference_as_percent_of_the_mean_size": 2.5, "mean_absolute_difference_in_changes_between_members_as_percent_of_their_mean_size": null}}}, {"quantity": "the width of the film's window of self-limited growth up to 400 °C, in K (25 for each temperature in it)", "methods_and_checks": ["Our own mean-field simulations of thermal ALD on one face of the film, every 25 °C from 50 to 650 °C, with rate constants from plane-wave DFT: rev-vdW-DF2's structures and vibrations, and each functional's single points. Doses are 10 Pa of the precursor for 2 s and 100 Pa of each co-reactant for 10 s. optB88-vdW is close kin to rev-vdW-DF2, and RPBE has no dispersion, which can give a molecule a false barrier to landing. The model has only the film's own surface and buries free carbon only where a quantity says so, so it can miss the decomposition that ends a real window. It assumes that by-products never return, so that an uphill cycle can run, that a dose of Si or B limits itself, and that just one layer of a compound film can react in a cycle, and mixes freely. It also assumes that H and a co-reactant's own species don't crowd the precursor's, though in DFT's layers they do. Many windows rest on that, so a note gives rev-vdW-DF2's value with shared crowding where it differs. Each cycle has its own list of steps, whose choice can change a carbon-bearing precursor's growth hundreds of times, and decide whether there is any. A full layer can jam, since a step's products need their whole size in it, which can give a false lack of growth. Growth can be very sensitive to those sizes: making one residue 7% smaller cut one cycle's a hundredfold, and giving fragments that differ only in H their own sizes, in place of one, moved some onsets by over 200 K, in several functionals alike. Growth counts as the film's where it's near its composition, the precursor doesn't go on depositing with its residues, and no one foreign solid stays favoured, with over one atom a nm² of its foreign elements on the face, through all the doses (in unlimited growth, the precursor's) of the last cycle, or of most of the last ones where they swing. One usually is after some dose, so a real film may be impure. Growth doesn't count as self-limited where a longer dose of the precursor, or of a co-reactant with Al or Zn, was found to raise the deposit steeply, to several layers. All four functionals put every checked deposition from a halide, a carbonyl or RuO4 too far uphill, by about half of its enthalpy's mean size, so a lack of growth, or etching, may be false even where they agree. This model missed our pass mark against published processes (70% of each outcome right, and temperatures within 50 K, better than guessing their median and 75% in order). So did an earlier version, whose cases guided its changes. It ran at its own doses, on flat faces, and is fitted to no case, but wasn't built blind to any. Growth counted, self-limited or not, at any temperature that the paper tried, unless one foreign solid stayed favoured. The figures are rev-vdW-DF2's. Its new cases are too few for a pass. Of 6 processes that grew the metal, it grew it in 3, but all of those are just old cases with one more dose. In 6 that grew an oxide or a nitride, it grew no metal, but nothing else either. For 7 precursors, its temperatures of decomposition were a mean 219 K from the published ones (42% of the absolute temperature; +162 K with its sign), or 120 K (23%; +40 K) if their carbon can become graphite, against 85 K for guessing their median. Many of the published ones are only upper bounds, and one is disputed. On the old cases, which are no test of the changes, it grew the metal in 19 of the 24 that did (RPBE in 4, and rev-vdW-DF2 in 2 if every adsorbate crowds every other), and wrongly in 3 of the 11 that didn't. It was off by 78 K (16%; +58 K) in 18 lowest reported temperatures of growth, against 47 K for guessing, and by 267 K (50%; +255 K) in 8 of decomposition, or 126 K (24%; +37 K) with graphite, against 86 K. Temperatures outside 50 to 650 °C count as those ends, and without graphite 9 of the 15 precursors didn't decompose below 650 °C. Most of the processes that grew the metal burn the ligands of Ru, Rh or Ir, and none confirms the model's growth from a chloride, or of a silicide or an aluminide. The model also missed our pass mark on published processes for Co, Cu, Ni, Pt, W and four nitrides, with no silicide or aluminide among them. They were listed beforehand, but the model was then changed after runs on closely related cycles, and a few weren't calculated. In rev-vdW-DF2 it grew the metal in 13 of 15 that did (7 if every adsorbate crowds every other, and 4 in RPBE), though two of those were only a Cu precursor's own decomposition. The count stayed at 13 until more of nitrogen's steps were added, which made it 14, but that came after these results had been seen, so the gain is no test. It grew the metal in just 2 of 12 more that had been set aside as poorer tests. It grew a conducting nitride in 2 of 10 that did, and only from 450 °C. Of 28 that gave an oxide, another nitride or nothing, it wrongly grew the conductor in 11 (4 with that crowding), and nothing in 14. With O₂ or O₃ as the only co-reactant, all 12 processes of Co, Cu, Ni and W really gave oxides, but it gave the metal in 7. It was off by a mean 122 K (23% of the absolute temperature; +89 K with its sign) in 11 lowest reported temperatures of growth, most of all on the nitrides, against 79 K for guessing their median. In 11 temperatures of decomposition, many only bounds and none on Cu or Ni, it was off by 264 K (51%; +264 K), or 135 K (26%; +84 K) with graphite, against 66 K. Those figures count as 650 °C the 2 that didn't grow below that, and the 7 that didn't decompose (1 with graphite)."], "members": [{"member": "NiAl(100)", "note": "The precursor's carbon has no sink in the model's main runs, so any that stays shuts the face, and limits the growth by assumption. A lack of deposition by the precursor alone, or a window's upper end, is therefore no sign that it's stable. In the other limit, if its carbon can also become graphite with no barrier, which may be too easy, the precursor alone still stops up to 650 °C in rev-vdW-DF2. Other residues, or fragments that don't reach bare C, can still shut the face, so that is no sign of stability either. In rev-vdW-DF2 the equations couldn't be integrated at some temperatures up to 400 °C, which count as giving no growth.", "rev-vdW-DF2": 0.0, "r²SCAN+rVV10": 0.0, "optB88-vdW": 0.0, "RPBE": 0.0}, {"member": "NiAl(110)", "note": "As the precursor lands, a ligand already lets go of much of its hold on the metal, so its binding includes that, and its first barriers aren't those of the whole molecule. Whether a search finds such a form is partly chance, and can make similar precursors' binding differ by over 2 eV. The precursor's carbon has no sink in the model's main runs, so any that stays shuts the face, and limits the growth by assumption. A lack of deposition by the precursor alone, or a window's upper end, is therefore no sign that it's stable. In the other limit, if its carbon can also become graphite with no barrier, which may be too easy, the precursor alone first goes on depositing at 450 °C in rev-vdW-DF2. Only bare C atoms and chains become graphite, so any other fragments can jam the face, and delay that by over 100 K. In rev-vdW-DF2 at 325 to 400 °C a dose converts or removes nearly all of the main solid in the one layer within reach, so with a deeper reach it might go on.", "rev-vdW-DF2": 0.0, "r²SCAN+rVV10": 0.0, "optB88-vdW": 0.0, "RPBE": 0.0}, {"member": "Ni₂Al₃(10-11)", "note": "As the precursor lands, a ligand already lets go of much of its hold on the metal, so its binding includes that, and its first barriers aren't those of the whole molecule. Whether a search finds such a form is partly chance, and can make similar precursors' binding differ by over 2 eV. The precursor's carbon has no sink in the model's main runs, so any that stays shuts the face, and limits the growth by assumption. A lack of deposition by the precursor alone, or a window's upper end, is therefore no sign that it's stable. In the other limit, if its carbon can also become graphite with no barrier, which may be too easy, the precursor alone still stops up to 650 °C in rev-vdW-DF2. Other residues, or fragments that don't reach bare C, can still shut the face, so that is no sign of stability either. In RPBE the equations couldn't be integrated at some temperatures up to 400 °C, which count as giving no growth. Near or below the simulated amounts of N*, DFT's layers rebuild the face or react, so their saturation is unsure, and a real face may go on reacting.", "rev-vdW-DF2": 0.0, "r²SCAN+rVV10": 0.0, "optB88-vdW": 0.0, "RPBE": 0.0}], "agreement": {"margin": 25.0, "all methods but RPBE": {"on_each_member's_sign": {"agree": 0, "disagree": 0, "too_close_to_tell": 3}, "on_each_pair's_order": {"agree": 0, "disagree": 0, "too_close_to_tell": 3}}, "all methods": {"on_each_member's_sign": {"agree": 0, "disagree": 0, "too_close_to_tell": 3}, "on_each_pair's_order": {"agree": 0, "disagree": 0, "too_close_to_tell": 3}}, "r²SCAN+rVV10 against rev-vdW-DF2": {"on_each_member's_sign": {"agree": 0, "disagree": 0, "too_close_to_tell": 3}, "on_each_pair's_order": {"agree": 0, "disagree": 0, "too_close_to_tell": 3}, "mean_difference": 0.0, "mean_absolute_difference_as_percent_of_the_mean_size": null, "mean_absolute_difference_in_changes_between_members_as_percent_of_their_mean_size": null}, "optB88-vdW against rev-vdW-DF2": {"on_each_member's_sign": {"agree": 0, "disagree": 0, "too_close_to_tell": 3}, "on_each_pair's_order": {"agree": 0, "disagree": 0, "too_close_to_tell": 3}, "mean_difference": 0.0, "mean_absolute_difference_as_percent_of_the_mean_size": null, "mean_absolute_difference_in_changes_between_members_as_percent_of_their_mean_size": null}, "RPBE against rev-vdW-DF2": {"on_each_member's_sign": {"agree": 0, "disagree": 0, "too_close_to_tell": 3}, "on_each_pair's_order": {"agree": 0, "disagree": 0, "too_close_to_tell": 3}, "mean_difference": 0.0, "mean_absolute_difference_as_percent_of_the_mean_size": null, "mean_absolute_difference_in_changes_between_members_as_percent_of_their_mean_size": null}}}]}